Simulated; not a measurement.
{"formula": "Cs2VPoSe2", "space_group": "C2/m", "property": "magnetic ground state among collinear orders", "method": {"name": "r²SCAN+rVV10", "program": "dft", "known_error": "On insulators without a U in our tests, it told rightly whether a magnet has a net moment or is an antiferromagnet in 124 of 135, missed measured ordered moments by 0.4 μB on average, and gave an order to 9 of 22 that really have none."}, "notes": ["The moments are spins alone, and a site's is that within a sphere whose radius is about 0.4 of its atom's shortest bond.", "The values with spin–orbit coupling rest on a further run, with no atom moved and the spins started along c. All the others leave it out.", "Nearly all the compounds of Po from which the hull is built are copies of like elements' compounds, so a missing competing phase is likelier than usual.", "Without a U, the gap in r²SCAN+rVV10 of a compound with moments on an open d shell can be several times too narrow."], "caution": "Some of these results are doubtful; see the notes after them.", "structure": {"cell": {"a": 14.414, "b": 7.621, "c": 10.514, "beta": 125.01}, "sites": [["Cs", "4i", 0.0732, 0, 0.3535], ["Cs", "4i", 0.269, 0, 0.1553], ["V", "4i", 0.3988, 0, 0.8435], ["Po", "4i", 0.4021, 0, 0.6002], ["Se", "4g", 0, 0.2528, 0], ["Se", "4i", 0.2183, 0, 0.776]], "relaxed_in": "r²SCAN+rVV10", "starting_structure": "a guess, made by putting other elements into another crystal's structure, with its cell estimated from like compounds, by learned potentials and a fit to DFT's volumes"}, "values": {"magnetic_order": "antiferromagnetic", "kind_of_order_is_decided_in_this_method": true, "net_moment_μB_per_formula_unit": 0.0, "site_moments_μB": {"V": [0.53, -0.53]}, "with_spin_orbit": {"sizes_of_spin_moments_μB": {"V": 0.58}}, "without_it_on_the_same_k_points": {"sizes_of_spin_moments_μB": {"V": 0.53}}, "list_of_orders": [{"order": "spins opposed in all of the V–V pairs at 2.88 Å, all at 7.04 Å and none at 7.74 Å", "energy_meV_per_magnetic_atom": -88}, {"order": "spins opposed in all of the V–V pairs at 2.88 Å, none at 7.04 Å and none at 7.74 Å", "energy_meV_per_magnetic_atom": -88}, {"order": "spins opposed in all of the V–V pairs at 2.88 Å, all at 7.04 Å and all at 7.74 Å", "energy_meV_per_magnetic_atom": -88}, {"order": "the ground state's order (spins opposed in all of the V–V pairs at 2.88 Å, half at 7.04 Å and half at 7.74 Å)", "energy_meV_per_magnetic_atom": -87}, {"order": "parallel spins (1.1 μB on V)", "energy_meV_per_magnetic_atom": 0}]}, "ground_state": {"method": "r²SCAN+rVV10", "program": "dft", "energy_above_hull_meV_per_atom": 60}, "notes_on_the_results": {"notes": ["By their coarse meshes of k-points, the list's energies can be several meV off.", "Spins are opposed in all of the V–V pairs at 2.88 Å. The spins form (111) layers 2.3 Å apart, two up and two down.", "This is the lowest state found from 18 collinear starts. The list's distances and energies, per V, are from rougher runs with fewer k-points, on one structure close to the final one. With the two compared states relaxed and with the full k-points, this state lies 54 meV per V below parallel spins. The order that is lowest in the list ends 0.4 meV per V above this one. The list leaves out further states, from −0.7 up. In the list, the state at 0 is a metal.", "The ground state's band edges weren't searched for again with spin–orbit coupling, so its gap with that may be too wide."]}}